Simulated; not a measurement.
{"material": "Cc Cu₂SiSe₃(010) on F-43m AlSb(110)", "family": "junctions of semiconductors and insulators", "design": {"substrate": "AlSb", "film": "Cu2SiSe3", "fit": 1}, "method": "One abrupt interface between two stoichiometric slabs in vacuum, at 0 K, with the film strained to the substrate. Indices are on the axes of each space group's standard setting. Each crystal was relaxed beforehand in r²SCAN+rVV10 in VASP. The learned potential PET-MAD ranked its faces and endings, and with D3 chose the arrangement, and but for magnetic metals and some other magnets set the film's thinning and inner displacements and each slab's far face, which DFT holds as they are. r²SCAN+rVV10 in our DFT code (PAW, 480 eV, dipole correction) relaxed up to 6 Å on each side of the interface, and the same atoms of each slab alone, for up to three pairs of endings. The values are those of the pair with the highest work of separation less the cost of its two cuts, which is the potential's less what the bare slabs gain in DFT. Band edges are those of the unstrained bulk crystals in HSE06, plus any spin–orbit shift from r²SCAN in VASP, lined up by the atoms' potentials in each slab's middle, and followed to the interface along any field there.", "check_against_measurements": {"summary": "The valence offsets were compared with published measurements on 103 pairs, whatever face was measured, and the conduction offsets on 40, many of them derived from measured gaps. They were 0.91 and 0.93 eV off (root mean square). Half of the valence offsets were within 0.38 eV, but 19 missed by over 1 eV, and the worst by 3.9 eV. Sorted afterwards, those with a face that is said to be made neutral by a partly filled plane, or with a warning of a field, did no better than predicting no change, and those with a gap of over 6 eV were about 1.2 eV off. The work and the dipole are unchecked. About a fifth of the library was added after this comparison: most of its magnets, ordered alloys and semimetals, every crystal of over 24 atoms, and those with Pr, Nd or a noble gas.", "properties": {"valence offset": {"bar": "missed, with a mean error in a change of 0.92 eV, against a bar of 0.35 and 1.76 for predicting no change", "least_change_taken_as_resolved": "0.95 eV"}, "conduction offset": {"bar": "missed, with a mean error in a change of 0.70 eV, against a bar of 0.35 and 1.42 for predicting no change", "least_change_taken_as_resolved": "0.95 eV"}}}, "known_limit": "Our DFT code often warns that a k-mesh, which is shifted off Γ, lacks the crystal's symmetry. For 107 bulk crystals with that warning, the HSE06 gaps were within 0.1 eV of VASP's. Its effect on the slabs is untested.", "warnings": ["Nothing tests how far the two crystals would react in time, or whether this interface could be grown. Other faces, endings or oxygen contents can give very different values."], "substrate": {"formula": "AlSb", "space_group": "F-43m", "lattice_lengths_A": [6.165, 6.165, 6.165], "face": "(110)", "cells_in_the_ending": 1, "outer_planes_before_relaxing": "AlSb, AlSb at 2.2 Å", "on_the_relaxed_bare_face": "each element's outermost atom lies at a depth of 0.0 Å for Sb and 0.8 Å for Al", "hse06_gap_eV": 1.55, "r2scan_rvv10_gap_without_spin_orbit_coupling_eV": 1.45, "spin_orbit_coupling_included": true, "bare_ionisation_energy_eV": 5.07, "bare_electron_affinity_eV": 3.51}, "film": {"formula": "Cu2SiSe3", "space_group": "Cc", "lattice_lengths_A": [6.653, 11.686, 6.659], "face": "(010)", "cells_in_the_ending": 1, "outer_planes_before_relaxing": "CuSiSe₂, Cu₂Se₂ at 2.0 Å", "on_the_relaxed_bare_face": "each element's outermost atom lies at a depth of 0.0 Å for Se, 1.1 Å for Si and 1.1 Å for Cu", "note": "The lattice lengths are the unstrained crystal's, and the bare levels the strained film's.", "hse06_gap_eV": 1.41, "r2scan_rvv10_gap_without_spin_orbit_coupling_eV": 0.71, "spin_orbit_coupling_included": true, "bare_ionisation_energy_eV": 5.54, "bare_electron_affinity_eV": 4.13}, "fit": "2 cells of Cu₂SiSe₃(010) on 3 of AlSb(110), with [101] along [1-1-2], in 80.6 Å² and 162 atoms; the film is strained by −1.1% and −3.0% in the plane and +1.5% along its normal", "values": {"valence_offset_eV": -0.02, "conduction_offset_eV": -0.16, "work_of_separation_J_per_m2": 0.59, "shortest_distance_across_A": 2.44, "interface_dipole_eV": 0.46, "alignment": "between types I and II, as the two valence edges are nearly level"}, "standard_errors": {}, "definitions": {"valence_offset_eV": "The film's valence edge less the substrate's.", "conduction_offset_eV": "The film's conduction edge less the substrate's.", "work_of_separation_J_per_m2": "The energy to part the interface into two relaxed slabs, with the film still strained.", "shortest_distance_across_A": "The shortest distance between an atom of the substrate and one of the film.", "interface_dipole_eV": "How far joining raises the film's levels against the substrate's, from where a common vacuum level puts them."}, "search": ["the learned potential PET-MAD, with D3's dispersion, relaxed 32 placings, and has a work of separation of 0.61 J/m² for this one", "AlSb ends, before relaxing and in one cell of its face, in AlSb, AlSb at 2.2 Å", "Cu₂SiSe₃ ends, before relaxing and in one cell of its face, in CuSiSe₂, Cu₂Se₂ at 2.0 Å"], "other_endings": [], "bonding": "shortest distance across 2.44 Å (Si–Al, the film's atom first); contacts within 1.17 times their covalent radii and 0.7 Å of both atoms' shortest: Si–Al 2.5 per nm² at 2.44–2.60 Å, Se–Al 2.5 per nm² at 2.45–2.56 Å, Cu–Sb 1.2 per nm² at 2.53 Å, Se–Sb 2.5 per nm² at 2.69–2.75 Å", "structure": {"cell_A": [[4.359, 6.165, 0.0], [-8.719, 6.165, 0.0], [0.0, 0.0, 60.48]], "symbols": "Al Sb Al Sb Al Sb Al Sb Al Sb Al Sb Al Sb Al Sb Al Sb Al Sb Al Sb Al Sb Al Sb Al Sb Al Sb Al Sb Al Sb Al Sb Al Sb Al Sb Al Sb Al Sb Al Sb Al Sb Al Sb Al Sb Al Sb Al Sb Al Sb Al Sb Al Sb Al Sb Al Sb Se Se Si Cu Se Cu Cu Se Cu Si Se Se Se Se Si Cu Se Cu Cu Se Cu Si Se Se Se Se Si Cu Se Cu Cu Se Cu Si Se Se Se Se Si Cu Se Cu Cu Se Cu Si Se Se Se Se Si Cu Se Cu Cu Se Cu Si Se Se Se Se Si Cu Se Cu Cu Se Cu Si Se Se Se Se Si Cu Se Cu Cu Se Cu Si Se Se Se Se Si Cu Se Cu Cu Se Cu Si Se Se", "substrate_atoms": 66, "positions_from_the_learned_potential_A": [[-4.37, 6.65, 7.89], [-2.18, 7.9, 7.08], [-2.18, 9.22, 9.41], [-4.36, 10.77, 9.55], [-4.36, 6.19, 11.71], [-2.18, 7.74, 11.66], [-2.18, 9.25, 13.87], [-4.36, 10.79, 13.87], [-4.36, 6.17, 16.05], [-2.18, 7.71, 16.05], [-2.18, 9.25, 18.23], [-4.36, 10.79, 18.23], [-4.36, 6.17, 20.41], [-2.18, 7.71, 20.41], [-2.18, 9.25, 22.59], [-4.36, 10.79, 22.59], [-4.38, 6.19, 24.71], [-2.21, 7.71, 24.75], [-2.25, 9.17, 26.97], [-4.31, 10.86, 27.14], [-4.26, 6.15, 28.8], [-2.17, 7.72, 29.15], [-0.01, 0.49, 7.89], [-6.54, 7.9, 7.08], [-6.54, 9.22, 9.41], [0.0, 4.61, 9.55], [-0.0, 0.02, 11.71], [-6.54, 7.74, 11.66], [-6.54, 9.25, 13.87], [0.0, 4.62, 13.87], [0.0, 0.0, 16.05], [-6.54, 7.71, 16.05], [-6.54, 9.25, 18.23], [0.0, 4.62, 18.23], [-8.72, 6.17, 20.41], [-6.54, 7.71, 20.41], [2.18, 3.08, 22.59], [0.0, 4.62, 22.59], [-4.33, 12.3, 24.83], [-6.54, 7.74, 24.81], [2.22, 3.19, 26.96], [-0.02, 4.59, 26.81], [-4.37, 12.14, 29.59], [-6.56, 7.62, 28.98], [-0.01, 6.65, 7.89], [-2.18, 1.73, 7.08], [-2.18, 3.06, 9.41], [-4.36, 4.61, 9.55], [-0.0, 6.19, 11.71], [-2.18, 1.57, 11.66], [-2.18, 3.08, 13.87], [-4.36, 4.62, 13.87], [0.0, 6.17, 16.05], [-2.18, 1.54, 16.05], [-2.18, 3.08, 18.23], [-4.36, 4.62, 18.23], [0.0, 6.17, 20.41], [-2.18, 1.54, 20.41], [-2.18, 3.08, 22.59], [-4.36, 4.62, 22.59], [-0.03, 6.2, 24.7], [2.2, 7.65, 24.73], [-2.22, 3.18, 26.76], [-4.44, 4.53, 26.77], [-0.08, 6.22, 28.85], [2.22, 7.56, 28.69], [-3.69, 4.96, 53.4], [-1.68, 8.04, 53.22], [-1.97, 5.99, 52.45], [0.19, 9.11, 52.28], [-0.42, 5.04, 51.15], [-4.54, 5.61, 51.26], [-0.3, 2.64, 51.08], [-4.78, 8.03, 50.91], [-1.48, 5.62, 49.11], [-3.58, 2.71, 49.09], [-3.75, 4.94, 49.08], [-1.44, 8.05, 49.0], [-4.7, 8.04, 47.15], [-0.46, 4.96, 47.07], [-0.32, 2.73, 47.06], [-4.74, 5.64, 47.04], [-1.54, 8.06, 45.21], [-3.65, 2.62, 45.17], [-1.47, 5.7, 45.04], [-3.72, 4.98, 45.01], [-0.38, 2.55, 43.18], [-4.68, 5.81, 43.15], [-4.82, 8.04, 43.15], [-0.34, 4.96, 43.07], [-3.61, 4.96, 41.22], [-1.55, 8.04, 41.14], [-1.41, 5.81, 41.13], [0.71, 8.72, 41.11], [-0.45, 4.98, 39.28], [-4.74, 5.7, 39.24], [-0.38, 2.62, 39.11], [-4.81, 8.06, 39.08], [-1.47, 5.64, 37.25], [-3.59, 2.73, 37.22], [-3.73, 4.95, 37.22], [-1.43, 8.04, 37.14], [-4.67, 7.98, 35.31], [-0.58, 4.97, 35.13], [-0.36, 2.76, 35.24], [-4.58, 5.5, 35.05], [-1.58, 8.0, 33.26], [-3.82, 2.85, 33.4], [-1.23, 5.56, 32.84], [-3.61, 5.13, 32.93], [-0.57, 3.03, 31.85], [-4.92, 5.7, 31.11], [-5.24, 8.05, 31.36], [0.23, 5.03, 30.96], [2.85, 4.96, 53.4], [0.5, 1.88, 53.22], [-4.15, 12.15, 52.45], [-6.35, 9.11, 52.28], [-6.96, 5.04, 51.15], [2.0, 5.61, 51.26], [-2.48, 8.81, 51.08], [-2.6, 1.87, 50.91], [-3.66, 11.78, 49.11], [-5.76, 8.87, 49.09], [2.79, 4.94, 49.08], [0.74, 1.88, 49.0], [-2.52, 1.87, 47.15], [-7.0, 4.96, 47.07], [-2.5, 8.9, 47.06], [1.8, 5.64, 47.04], [0.64, 1.9, 45.21], [-5.83, 8.78, 45.17], [-8.01, 5.7, 45.04], [2.82, 4.98, 45.01], [-2.56, 8.72, 43.18], [1.86, 5.81, 43.15], [-2.64, 1.87, 43.15], [-6.88, 4.96, 43.07], [2.93, 4.96, 41.22], [0.63, 1.87, 41.14], [-7.95, 5.81, 41.13], [-5.83, 8.72, 41.11], [-6.99, 4.98, 39.28], [1.8, 5.7, 39.24], [-2.56, 8.78, 39.11], [-2.63, 1.89, 39.08], [-3.65, 11.8, 37.25], [-5.77, 8.89, 37.22], [2.81, 4.95, 37.22], [0.75, 1.88, 37.14], [-2.59, 1.92, 35.26], [-6.87, 4.92, 35.3], [-2.47, 8.85, 35.16], [1.64, 5.69, 35.31], [0.66, 1.89, 33.47], [-5.86, 8.93, 33.5], [-7.92, 5.66, 33.35], [2.89, 5.09, 33.41], [-2.91, 8.71, 31.38], [2.43, 5.84, 31.33], [-2.57, 1.98, 31.31], [-2.75, 11.07, 31.29]], "relaxed_positions_A": [[-4.37, 6.65, 7.89], [-2.18, 7.9, 7.08], [-2.18, 9.22, 9.41], [-4.36, 10.77, 9.55], [-4.36, 6.19, 11.71], [-2.18, 7.74, 11.66], [-2.18, 9.25, 13.87], [-4.36, 10.79, 13.87], [-4.36, 6.17, 16.05], [-2.18, 7.71, 16.05], [-2.18, 9.25, 18.23], [-4.36, 10.79, 18.23], [-4.36, 6.17, 20.41], [-2.18, 7.71, 20.41], [-2.18, 9.25, 22.59], [-4.36, 10.79, 22.59], [-4.37, 6.19, 24.71], [-2.2, 7.71, 24.74], [-2.22, 9.18, 26.95], [-4.29, 10.86, 27.15], [-4.26, 6.13, 28.86], [-2.16, 7.73, 29.13], [-0.01, 0.49, 7.89], [-6.54, 7.9, 7.08], [-6.54, 9.22, 9.41], [0.0, 4.61, 9.55], [-0.0, 0.02, 11.71], [-6.54, 7.74, 11.66], [-6.54, 9.25, 13.87], [0.0, 4.62, 13.87], [0.0, 0.0, 16.05], [-6.54, 7.71, 16.05], [-6.54, 9.25, 18.23], [0.0, 4.62, 18.23], [-8.72, 6.17, 20.41], [-6.54, 7.71, 20.41], [2.18, 3.08, 22.59], [0.0, 4.62, 22.59], [-4.32, 12.3, 24.85], [-6.53, 7.74, 24.81], [2.25, 3.19, 26.97], [0.0, 4.58, 26.8], [-4.35, 12.11, 29.64], [-6.56, 7.62, 29.02], [-0.01, 6.65, 7.89], [-2.18, 1.73, 7.08], [-2.18, 3.06, 9.41], [-4.36, 4.61, 9.55], [-0.0, 6.19, 11.71], [-2.18, 1.57, 11.66], [-2.18, 3.08, 13.87], [-4.36, 4.62, 13.87], [0.0, 6.17, 16.05], [-2.18, 1.54, 16.05], [-2.18, 3.08, 18.23], [-4.36, 4.62, 18.23], [0.0, 6.17, 20.41], [-2.18, 1.54, 20.41], [-2.18, 3.08, 22.59], [-4.36, 4.62, 22.59], [-0.01, 6.19, 24.71], [2.21, 7.66, 24.73], [-2.21, 3.17, 26.77], [-4.42, 4.56, 26.78], [-0.08, 6.2, 28.85], [2.23, 7.54, 28.71], [-3.71, 4.96, 53.43], [-1.7, 8.04, 53.25], [-1.99, 5.99, 52.49], [0.17, 9.11, 52.31], [-0.44, 5.04, 51.19], [-4.56, 5.61, 51.3], [-0.32, 2.64, 51.12], [-4.8, 8.03, 50.95], [-1.5, 5.62, 49.14], [-3.6, 2.71, 49.13], [-3.77, 4.94, 49.12], [-1.46, 8.05, 49.04], [-4.72, 8.04, 47.19], [-0.48, 4.96, 47.1], [-0.34, 2.73, 47.1], [-4.76, 5.63, 47.08], [-1.56, 8.06, 45.25], [-3.67, 2.62, 45.21], [-1.49, 5.7, 45.08], [-3.74, 4.98, 45.04], [-0.4, 2.55, 43.21], [-4.7, 5.81, 43.19], [-4.84, 8.04, 43.18], [-0.36, 4.96, 43.1], [-3.63, 4.96, 41.25], [-1.57, 8.04, 41.17], [-1.43, 5.81, 41.17], [0.69, 8.72, 41.14], [-0.47, 4.98, 39.32], [-4.76, 5.7, 39.28], [-0.4, 2.61, 39.15], [-4.83, 8.06, 39.11], [-1.49, 5.64, 37.28], [-3.61, 2.73, 37.26], [-3.75, 4.95, 37.25], [-1.45, 8.04, 37.17], [-4.68, 7.99, 35.33], [-0.62, 4.99, 35.15], [-0.38, 2.76, 35.28], [-4.61, 5.55, 35.09], [-1.61, 7.99, 33.27], [-3.83, 2.81, 33.4], [-1.24, 5.57, 32.85], [-3.63, 5.1, 32.98], [-0.55, 3.05, 31.87], [-4.92, 5.7, 31.16], [-5.21, 8.05, 31.38], [0.23, 5.03, 30.98], [2.83, 4.96, 53.43], [0.48, 1.88, 53.25], [-4.17, 12.15, 52.49], [-6.37, 9.11, 52.31], [-6.98, 5.04, 51.19], [1.98, 5.61, 51.3], [-2.5, 8.81, 51.12], [-2.62, 1.87, 50.95], [-3.68, 11.78, 49.14], [-5.78, 8.87, 49.13], [2.77, 4.94, 49.12], [0.72, 1.88, 49.04], [-2.54, 1.87, 47.19], [-7.02, 4.96, 47.1], [-2.52, 8.9, 47.1], [1.78, 5.63, 47.08], [0.62, 1.89, 45.25], [-5.85, 8.78, 45.21], [-8.03, 5.7, 45.08], [2.8, 4.98, 45.04], [-2.58, 8.72, 43.21], [1.84, 5.81, 43.19], [-2.66, 1.87, 43.18], [-6.9, 4.96, 43.1], [2.91, 4.96, 41.25], [0.61, 1.87, 41.17], [-7.97, 5.81, 41.17], [-5.85, 8.72, 41.14], [-7.01, 4.98, 39.32], [1.78, 5.7, 39.28], [-2.58, 8.78, 39.15], [-2.65, 1.89, 39.11], [-3.67, 11.8, 37.28], [-5.79, 8.89, 37.26], [2.79, 4.95, 37.25], [0.73, 1.88, 37.17], [-2.61, 1.91, 35.29], [-6.89, 4.94, 35.31], [-2.48, 8.86, 35.19], [1.59, 5.71, 35.37], [0.64, 1.88, 33.5], [-5.87, 8.89, 33.49], [-7.99, 5.67, 33.37], [2.83, 5.07, 33.47], [-2.87, 8.68, 31.35], [2.45, 5.82, 31.39], [-2.52, 1.97, 31.3], [-2.75, 11.06, 31.34]], "largest_force_eV_per_A": 0.016}, "run_times": ["structure search with the learned potential PET-MAD and D3 (162 atoms): 354 s on 16 vCPUs (AMD EPYC).", "r²SCAN+rVV10 potentials and edges of a bulk crystal in our DFT code, 2 runs (2 to 12 atoms): 8 to 14 s each on 16 vCPUs (AMD EPYC).", "HSE06 band edges of a bulk crystal in our DFT code, 2 runs (2 to 12 atoms): 15 to 31 s each on 16 vCPUs (AMD EPYC).", "r²SCAN+rVV10 relaxation of a slab in our DFT code, 3 runs (66 to 162 atoms): 50 to 549 s each on 16 vCPUs (AMD EPYC, Intel Xeon).", "r²SCAN+rVV10 single point of a slab in our DFT code, 3 runs (66 to 162 atoms): 29 to 442 s each on 16 vCPUs (AMD EPYC, Intel Xeon)."]}